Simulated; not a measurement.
{"series": "Substitution in water of C=C(C)C(=O)OC[Si:1](OC)(OC)[O:2]C, with 3 further water molecules", "what_changes": "the etchant", "about": "These values are gathered from the members' own records, and the series may have further members that aren't given here. A pair of members is compared in the methods that have both. The methods disagree on it if two put it in opposite orders, each by more than any stated margin, and it's otherwise too close to tell if one is within that margin. Signs are counted likewise. A percentage is null where the mean size is within the margin. Agreement between methods doesn't show that they're right.", "quantities": [{"quantity": "the free-energy barrier at 25 °C, in kJ/mol, as the largest rise from the separate reactants, their complex or an intermediate", "methods_and_checks": ["Each cluster is a free molecule, whose name gives the bond that breaks after a dash, or as atoms 1 and 2 of its SMILES, and one step's rate isn't a film's etch rate. The functionals' values are def2-TZVPD single points by PySCF 2.15.1, in SMD water unless another continuum is named, on B3LYP-D4's structures, which a learned potential proposed, and with B3LYP-D4's vibrations. Any CCSD(T) is Psi4 1.11's DLPNO, with MP2's correction to the basis limit and ωB97M-V's solvation. The separate reactants are the cluster alone, and the etchant with its waters, each at 1 mol/L but for water, which is pure. Every method's barrier is along the path whose top is the lowest found by ωB97M-V, though it may start from a minimum beside that path, and every method's highest free energy is on that same path, which needn't be the lowest by the other methods. These calculations missed their check against measurements. ωB97M-V's barriers are 13 kJ/mol (17%) off on average for molecules in water, and order 49 of 53 clearly different pairs rightly, but its differences are about as far off as the measured ones are large. Against films' etch rates it's 27 kJ/mol (30%) off for Si, Ge and their compounds, and 44 (54%) too low for metals' oxides. It orders only 24 of 35 clear pairs of films rightly, and wrongly makes nitride faster than silica in dilute HF, and Ge slower than Si in H₂O₂.", "Water's own path also runs in such a bath, so a barrier above water's doesn't mean that this etchant slows the step.", {"for": ["H₃O⁺ (hydrolysis)"], "about": "H₃O⁺ has to stay beside the bond, and one of its own few waters attacks, so its barrier is probably higher than in a bath. "}], "members": [{"member": "OH⁻", "note": "Associative.", "ωB97M-V": 54.2, "PBE0-D3(BJ)": 61.0, "r²SCAN-D4": 51.7, "LC-ωPBE-D3(BJ)": 63.1, "ωB97M-V in C-PCM": 56.0}, {"member": "H₃O⁺ (hydrolysis)", "note": "Associative.", "PBE0-D3(BJ)": 66.8, "r²SCAN-D4": 63.1, "LC-ωPBE-D3(BJ)": 67.0, "ωB97M-V in C-PCM": 64.9}]}, {"quantity": "the path's highest free energy above the separate reactants at 25 °C, in kJ/mol", "methods_and_checks": ["Each cluster is a free molecule, whose name gives the bond that breaks after a dash, or as atoms 1 and 2 of its SMILES, and one step's rate isn't a film's etch rate. The functionals' values are def2-TZVPD single points by PySCF 2.15.1, in SMD water unless another continuum is named, on B3LYP-D4's structures, which a learned potential proposed, and with B3LYP-D4's vibrations. Any CCSD(T) is Psi4 1.11's DLPNO, with MP2's correction to the basis limit and ωB97M-V's solvation. The separate reactants are the cluster alone, and the etchant with its waters, each at 1 mol/L but for water, which is pure. Every method's barrier is along the path whose top is the lowest found by ωB97M-V, though it may start from a minimum beside that path, and every method's highest free energy is on that same path, which needn't be the lowest by the other methods. These calculations missed their check against measurements. ωB97M-V's barriers are 13 kJ/mol (17%) off on average for molecules in water, and order 49 of 53 clearly different pairs rightly, but its differences are about as far off as the measured ones are large. Against films' etch rates it's 27 kJ/mol (30%) off for Si, Ge and their compounds, and 44 (54%) too low for metals' oxides. It orders only 24 of 35 clear pairs of films rightly, and wrongly makes nitride faster than silica in dilute HF, and Ge slower than Si in H₂O₂.", "Water's own path also runs in such a bath, so a barrier above water's doesn't mean that this etchant slows the step.", {"for": ["H₃O⁺ (hydrolysis)"], "about": "H₃O⁺ has to stay beside the bond, and one of its own few waters attacks, so its barrier is probably higher than in a bath. "}], "members": [{"member": "OH⁻", "ωB97M-V": 54.2, "PBE0-D3(BJ)": 61.0, "r²SCAN-D4": 51.7, "LC-ωPBE-D3(BJ)": 63.1, "ωB97M-V in C-PCM": 56.0}, {"member": "H₃O⁺ (hydrolysis)", "PBE0-D3(BJ)": 66.8, "r²SCAN-D4": 63.1, "LC-ωPBE-D3(BJ)": 67.0, "ωB97M-V in C-PCM": 64.9}]}]}